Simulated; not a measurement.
{"series": "Guests on sites of P at the coherent twin boundary on (1 1 1) in zinc-blende GaP", "what_changes": "the guest", "about": "These values are gathered from the members' own records, and the series may have further members that aren't given here. A pair of members is compared in the methods that have both. The methods disagree on it if two put it in opposite orders, each by more than any stated margin, and it's otherwise too close to tell if one is within that margin. Signs are counted likewise. A percentage is null where the mean size is within the margin. Agreement between methods doesn't show that they're right.", "quantities": [{"quantity": "the segregation energy on the site nearest the fault's middle, in eV", "methods_and_checks": [{"for": ["a vacancy of P, at a charge of +1", "O on a site of P, at a charge of +1", "S on a site of P, at a charge of +1", "Se on a site of P, at a charge of +1", "Te on a site of P, at a charge of +1"], "about": "Each energy is against a site far from the fault, and is negative where the fault binds the guest. The fault is polar: in r²SCAN an electron's potential energy steps by −0.003 eV across it, as the height rises towards the cation face. So a positive guest lies 0.003 eV higher anywhere above the fault, until free carriers screen the step. Its energies are shifted to count from the crystal on the other side, with the repeated cell's own field taken out. Every method takes r²SCAN's step, so they agree more than they otherwise would. r²SCAN relaxed a member in VASP 6.6.1, with plane waves and PAW, and any other functional is a single point on that structure, scaled to its own volume but for HSE06, which had one k-point and adds r²SCAN's change from that to its mesh. No segregation energy has been checked against a measurement. Any checks and tests that are quoted were made in another program, our DFT code, on like cells. On 33 cases in semiconductors, the two programs' segregation energies differed on average by 0.005 eV (2%) in r²SCAN and 0.004 (2%) in HSE06, and at most by 0.04 of 1.5 eV."}, {"for": ["C on a site of P, at a charge of −1", "Si on a site of P, at a charge of −1", "Ge on a site of P, at a charge of −1", "Sn on a site of P, at a charge of −1"], "about": "Each energy is against a site far from the fault, and is negative where the fault binds the guest. The fault is polar: in r²SCAN an electron's potential energy steps by −0.003 eV across it, as the height rises towards the cation face. So a negative guest lies 0.003 eV higher anywhere below the fault, until free carriers screen the step. Its energies are shifted to count from the crystal on the other side, with the repeated cell's own field taken out. Every method takes r²SCAN's step, so they agree more than they otherwise would. r²SCAN relaxed a member in VASP 6.6.1, with plane waves and PAW, and any other functional is a single point on that structure, scaled to its own volume but for HSE06, which had one k-point and adds r²SCAN's change from that to its mesh. No segregation energy has been checked against a measurement. Any checks and tests that are quoted were made in another program, our DFT code, on like cells. On 33 cases in semiconductors, the two programs' segregation energies differed on average by 0.005 eV (2%) in r²SCAN and 0.004 (2%) in HSE06, and at most by 0.04 of 1.5 eV."}, {"for": ["N on a site of P, neutral", "As on a site of P, neutral", "Sb on a site of P, neutral", "Bi on a site of P, neutral"], "about": "Each energy is against a site far from the fault, and is negative where the fault binds the guest. r²SCAN relaxed a member in VASP 6.6.1, with plane waves and PAW, and any other functional is a single point on that structure, scaled to its own volume but for HSE06, which had one k-point and adds r²SCAN's change from that to its mesh. No segregation energy has been checked against a measurement. Any checks and tests that are quoted were made in another program, our DFT code, on like cells. On 33 cases in semiconductors, the two programs' segregation energies differed on average by 0.005 eV (2%) in r²SCAN and 0.004 (2%) in HSE06, and at most by 0.04 of 1.5 eV."}], "members": [{"member": "a vacancy of P, at a charge of +1", "r2SCAN": -0.014, "HSE06": -0.017, "PBEsol": -0.018}, {"member": "C on a site of P, at a charge of −1", "r2SCAN": 0.04, "HSE06": 0.033, "PBEsol": 0.034}, {"member": "N on a site of P, neutral", "r2SCAN": 0.014, "HSE06": 0.005, "PBEsol": 0.006}, {"member": "O on a site of P, at a charge of +1", "r2SCAN": -0.033, "HSE06": -0.041, "PBEsol": -0.034}, {"member": "Si on a site of P, at a charge of −1", "r2SCAN": 0.007, "HSE06": 0.007, "PBEsol": 0.008}, {"member": "S on a site of P, at a charge of +1", "r2SCAN": -0.02, "HSE06": -0.017, "PBEsol": -0.019}, {"member": "Ge on a site of P, at a charge of −1", "r2SCAN": 0.001, "HSE06": 0.001, "PBEsol": 0.003}, {"member": "As on a site of P, neutral", "r2SCAN": -0.01, "HSE06": -0.008, "PBEsol": -0.008}, {"member": "Se on a site of P, at a charge of +1", "r2SCAN": -0.026, "HSE06": -0.022, "PBEsol": -0.024}, {"member": "Sn on a site of P, at a charge of −1", "r2SCAN": -0.03, "HSE06": -0.026, "PBEsol": -0.025}, {"member": "Sb on a site of P, neutral", "r2SCAN": -0.031, "HSE06": -0.026, "PBEsol": -0.026}, {"member": "Te on a site of P, at a charge of +1", "r2SCAN": -0.04, "HSE06": -0.033, "PBEsol": -0.035}, {"member": "Bi on a site of P, neutral", "r2SCAN": -0.045, "HSE06": -0.039, "PBEsol": -0.039}], "agreement": {"margin": 0.01, "all methods": {"on_each_member's_sign": {"agree": 9, "disagree": 0, "too_close_to_tell": 4}, "on_each_pair's_order": {"agree": 54, "disagree": 0, "too_close_to_tell": 24}}, "HSE06 against r2SCAN": {"on_each_member's_sign": {"agree": 9, "disagree": 0, "too_close_to_tell": 4}, "on_each_pair's_order": {"agree": 54, "disagree": 0, "too_close_to_tell": 24}, "mean_difference": 0.000308, "mean_absolute_difference_as_percent_of_the_mean_size": 18.6, "mean_absolute_difference_in_changes_between_members_as_percent_of_their_mean_size": 22.6}, "PBEsol against r2SCAN": {"on_each_member's_sign": {"agree": 9, "disagree": 0, "too_close_to_tell": 4}, "on_each_pair's_order": {"agree": 55, "disagree": 0, "too_close_to_tell": 23}, "mean_difference": 0.000769, "mean_absolute_difference_as_percent_of_the_mean_size": 15.4, "mean_absolute_difference_in_changes_between_members_as_percent_of_their_mean_size": 18.0}}}, {"quantity": "the segregation energy on the next site, 2.0 Å from the fault's middle, in eV", "methods_and_checks": [{"for": ["a vacancy of P, at a charge of +1", "O on a site of P, at a charge of +1", "S on a site of P, at a charge of +1", "Se on a site of P, at a charge of +1", "Te on a site of P, at a charge of +1"], "about": "Each energy is against a site far from the fault, and is negative where the fault binds the guest. The fault is polar: in r²SCAN an electron's potential energy steps by −0.003 eV across it, as the height rises towards the cation face. So a positive guest lies 0.003 eV higher anywhere above the fault, until free carriers screen the step. Its energies are shifted to count from the crystal on the other side, with the repeated cell's own field taken out. Every method takes r²SCAN's step, so they agree more than they otherwise would. r²SCAN relaxed a member in VASP 6.6.1, with plane waves and PAW, and any other functional is a single point on that structure, scaled to its own volume but for HSE06, which had one k-point and adds r²SCAN's change from that to its mesh. No segregation energy has been checked against a measurement. Any checks and tests that are quoted were made in another program, our DFT code, on like cells. On 33 cases in semiconductors, the two programs' segregation energies differed on average by 0.005 eV (2%) in r²SCAN and 0.004 (2%) in HSE06, and at most by 0.04 of 1.5 eV."}, {"for": ["C on a site of P, at a charge of −1", "Si on a site of P, at a charge of −1", "Ge on a site of P, at a charge of −1", "Sn on a site of P, at a charge of −1"], "about": "Each energy is against a site far from the fault, and is negative where the fault binds the guest. The fault is polar: in r²SCAN an electron's potential energy steps by −0.003 eV across it, as the height rises towards the cation face. So a negative guest lies 0.003 eV higher anywhere below the fault, until free carriers screen the step. Its energies are shifted to count from the crystal on the other side, with the repeated cell's own field taken out. Every method takes r²SCAN's step, so they agree more than they otherwise would. r²SCAN relaxed a member in VASP 6.6.1, with plane waves and PAW, and any other functional is a single point on that structure, scaled to its own volume but for HSE06, which had one k-point and adds r²SCAN's change from that to its mesh. No segregation energy has been checked against a measurement. Any checks and tests that are quoted were made in another program, our DFT code, on like cells. On 33 cases in semiconductors, the two programs' segregation energies differed on average by 0.005 eV (2%) in r²SCAN and 0.004 (2%) in HSE06, and at most by 0.04 of 1.5 eV."}, {"for": ["N on a site of P, neutral", "As on a site of P, neutral", "Sb on a site of P, neutral", "Bi on a site of P, neutral"], "about": "Each energy is against a site far from the fault, and is negative where the fault binds the guest. r²SCAN relaxed a member in VASP 6.6.1, with plane waves and PAW, and any other functional is a single point on that structure, scaled to its own volume but for HSE06, which had one k-point and adds r²SCAN's change from that to its mesh. No segregation energy has been checked against a measurement. Any checks and tests that are quoted were made in another program, our DFT code, on like cells. On 33 cases in semiconductors, the two programs' segregation energies differed on average by 0.005 eV (2%) in r²SCAN and 0.004 (2%) in HSE06, and at most by 0.04 of 1.5 eV."}], "members": [{"member": "a vacancy of P, at a charge of +1", "r2SCAN": -0.049, "HSE06": -0.051, "PBEsol": -0.047}, {"member": "C on a site of P, at a charge of −1", "r2SCAN": 0.019, "HSE06": 0.017, "PBEsol": 0.02}, {"member": "N on a site of P, neutral", "r2SCAN": 0.017, "HSE06": 0.015, "PBEsol": 0.017}, {"member": "O on a site of P, at a charge of +1", "r2SCAN": 0.023, "HSE06": 0.023, "PBEsol": 0.023}, {"member": "Si on a site of P, at a charge of −1", "r2SCAN": 0.004, "HSE06": 0.002, "PBEsol": 0.005}, {"member": "S on a site of P, at a charge of +1", "r2SCAN": 0.001, "HSE06": 0.003, "PBEsol": 0.001}, {"member": "Ge on a site of P, at a charge of −1", "r2SCAN": 0.004, "HSE06": 0.003, "PBEsol": 0.006}, {"member": "As on a site of P, neutral", "r2SCAN": -0.001, "HSE06": -0.001, "PBEsol": -0.001}, {"member": "Se on a site of P, at a charge of +1", "r2SCAN": -0.001, "HSE06": 0.001, "PBEsol": -0.001}, {"member": "Sn on a site of P, at a charge of −1", "r2SCAN": -0.006, "HSE06": -0.006, "PBEsol": -0.004}, {"member": "Sb on a site of P, neutral", "r2SCAN": -0.011, "HSE06": -0.01, "PBEsol": -0.011}, {"member": "Te on a site of P, at a charge of +1", "r2SCAN": -0.011, "HSE06": -0.008, "PBEsol": -0.012}, {"member": "Bi on a site of P, neutral", "r2SCAN": -0.01, "HSE06": -0.008, "PBEsol": -0.009}], "agreement": {"margin": 0.01, "all methods": {"on_each_member's_sign": {"agree": 4, "disagree": 0, "too_close_to_tell": 9}, "on_each_pair's_order": {"agree": 45, "disagree": 0, "too_close_to_tell": 33}}, "HSE06 against r2SCAN": {"on_each_member's_sign": {"agree": 4, "disagree": 0, "too_close_to_tell": 9}, "on_each_pair's_order": {"agree": 46, "disagree": 0, "too_close_to_tell": 32}, "mean_difference": 7.69e-05, "mean_absolute_difference_as_percent_of_the_mean_size": 12.1, "mean_absolute_difference_in_changes_between_members_as_percent_of_their_mean_size": 10.8}, "PBEsol against r2SCAN": {"on_each_member's_sign": {"agree": 6, "disagree": 0, "too_close_to_tell": 7}, "on_each_pair's_order": {"agree": 47, "disagree": 0, "too_close_to_tell": 31}, "mean_difference": 0.000615, "mean_absolute_difference_as_percent_of_the_mean_size": 6.4, "mean_absolute_difference_in_changes_between_members_as_percent_of_their_mean_size": 5.5}}}]}